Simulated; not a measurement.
{"material": "Pm-3m ErMg(110) on Cmcm InVO₄(011)", "family": "metals on semiconductors and insulators", "design": {"substrate": "InVO4", "film": "ErMg", "fit": 1}, "method": "One abrupt interface between two stoichiometric slabs in vacuum, at 0 K, with the film strained to the substrate. Indices are on the axes of each space group's standard setting. Each crystal was relaxed beforehand in r²SCAN+rVV10 in VASP. The learned potential PET-MAD ranked its faces and endings, and with D3 chose the arrangement, and but for magnetic metals and some other magnets set the film's thinning and inner displacements and each slab's far face, which DFT holds as they are. r²SCAN+rVV10 in our DFT code (PAW, 480 eV, dipole correction) relaxed up to 6 Å on each side of the interface, and the same atoms of each slab alone, for up to three pairs of endings. The values are those of the pair with the highest work of separation less the cost of its two cuts, which is the potential's less what the bare slabs gain in DFT. Band edges are those of the unstrained bulk crystals in HSE06, plus any spin–orbit shift from r²SCAN in VASP, lined up by the atoms' potentials in each slab's middle, and followed to the interface along any field there.", "check_against_measurements": {"summary": "The barriers were compared with published measurements on 249 pairs, whatever face was measured and with a pair's two barriers related by its measured gap, and were 0.45 eV off for electrons and 0.53 for holes (root mean square), with the largest misses on wide gaps. Their differences between two substrates under one metal beat predicting none, though for electrons only narrowly without the gaps of over 5 eV, but those between two metals on one substrate didn't: they were 0.44 eV off against 0.38, though 70% of those measured at 0.2 eV or more had the right sign. The works were compared with those of 62 pairs, mostly from liquid drops on ceramics or glass and then raised by 28% (the median by which the solid metals' calculated surface energies exceed their liquids' measured surface tensions), and were 0.76 J/m² too high on average, most of all on nitrides, SiC and diamond, and their differences were worse than predicting none (1.04 against 0.54 J/m²). The dipole is unchecked. Where two metals' barriers were calculated to differ by 0.65 eV or more, the measured difference was typically a third of that, so a ranking of metals is the calculation's, and may not hold in real contacts. The 25 electron barriers that were calculated at 0.6 eV or less, with 1.5 eV or more for holes, were 0.5 eV too low on average. About a fifth of the library was added after this comparison: most of its magnets, ordered alloys and semimetals, every crystal of over 24 atoms, and those with Pr, Nd or a noble gas. Eleven electron barriers with those metals, seven of them Cr's, were then 0.77 eV off, or 0.43 without Cr on BN, which was 2.2 eV too low. Three more were stopped unfinished.", "properties": {"electron barrier": {"bar": "missed, with an error in a change of substrate of 0.63 eV, against a bar of 0.40 and 1.31 for predicting no change", "least_change_taken_as_resolved": "0.65 eV"}, "hole barrier": {"bar": "missed, with an error in a change of substrate of 0.80 eV, against a bar of 0.40 and 1.71 for predicting no change", "least_change_taken_as_resolved": "0.8 eV"}}, "failed": {"a barrier's change between two metals on one substrate": "an error of 0.44 eV, against a bar of 0.40 and 0.38 for predicting no change", "work of separation": "an error in a change of 1.04 J/m², against a bar of 0.45 and 0.54 for predicting no change"}}, "known_limit": "Against measurements of liquid metals on crystals with a gap, this method's works of separation did worse than predicting no change. They are those of ideal, clean faces, and can be many times the measured ones, above all on diamond, SiC and nitrides. Where our DFT code holds a lanthanide's 4f shell in the core, it uses pslibrary's PAW files with an added f projector. That projector was set by agreement with VASP, so a repeat in VASP isn't wholly independent.", "warnings": ["The 4f electrons of Er are held in the core, as for a trivalent atom, by pslibrary's PAW files with an added f projector that was set by agreement with VASP.", "Nothing tests how far the two crystals would react in time, or whether this interface could be grown. Other faces, endings or oxygen contents can give very different values."], "caution": "Some of these results are doubtful; see the notes after them.", "substrate": {"formula": "InVO4", "space_group": "Cmcm", "lattice_lengths_A": [5.751, 8.446, 6.621], "face": "(011)", "cells_in_the_ending": 1, "outer_planes_before_relaxing": "O₄, V at 0.6 Å, In₂ at 1.2 Å, V at 1.8 Å (the cut goes through a plane of O₆, and leaves it partly filled, with O₄)", "on_the_relaxed_bare_face": "each element's outermost atom lies at a depth of 0.0 Å for O, 0.6 Å for V and 1.3 Å for In", "hse06_gap_eV": 4.65, "r2scan_rvv10_gap_without_spin_orbit_coupling_eV": 3.53, "spin_orbit_coupling_included": true, "bare_ionisation_energy_eV": 9.04, "bare_electron_affinity_eV": 4.39}, "film": {"formula": "ErMg", "space_group": "Pm-3m", "lattice_lengths_A": [3.749, 3.749, 3.749], "face": "(110)", "cells_in_the_ending": 1, "outer_planes_before_relaxing": "ErMg, ErMg at 2.7 Å", "on_the_relaxed_bare_face": "each element's outermost atom lies at a depth of 0.0 Å for Mg and 0.3 Å for Er", "note": "The lattice lengths are the unstrained crystal's, and the bare levels the strained film's.", "bare_work_function_eV": 3.76}, "fit": "6 cells of ErMg(110) on 2 of InVO₄(011), with [1-10] along [01-1], in 123.4 Å² and 228 atoms; the film is strained by +2.3% and +1.2% in the plane and −0.9% along its normal", "values": {"electron_barrier_eV": 0.91, "hole_barrier_eV": 3.74, "work_of_separation_J_per_m2": 3.05, "shortest_distance_across_A": 1.96, "interface_dipole_eV": -1.54}, "standard_errors": {}, "definitions": {"electron_barrier_eV": "The substrate's conduction edge less the Fermi level.", "hole_barrier_eV": "The Fermi level less the substrate's valence edge.", "work_of_separation_J_per_m2": "The energy to part the interface into two relaxed slabs, with the film still strained.", "shortest_distance_across_A": "The shortest distance between an atom of the substrate and one of the film.", "interface_dipole_eV": "How far joining raises the film's levels against the substrate's, from where a common vacuum level puts them."}, "search": ["the learned potential PET-MAD, with D3's dispersion, relaxed 32 placings, and has a work of separation of 2.85 J/m² for this one", "InVO₄ ends, before relaxing and in one cell of its face, in O₄, V at 0.6 Å, In₂ at 1.2 Å, V at 1.8 Å (the cut goes through a plane of O₆, and leaves it partly filled, with O₄)", "ErMg ends, before relaxing and in one cell of its face, in ErMg, ErMg at 2.7 Å", "the potential has no spin, and was given Y in place of Er"], "other_endings": [], "bonding": "shortest distance across 1.96 Å (Mg–O, the film's atom first); contacts within 1.17 times their covalent radii and 0.7 Å of both atoms' shortest: Mg–O 7.3 per nm² at 1.96–2.14 Å, Er–O 11.3 per nm² at 2.15–2.57 Å", "structure": {"cell_A": [[0.0, 10.732, 0.0], [-11.502, 0.0, 0.0], [0.0, 0.0, 44.8]], "symbols": "O O O O V In In V O O O O O O O O V In In V O O O O O O O O V In In V O O O O O O O O V In In V O O O O O O O O V In In V O O O O O O O O V In In V O O O O O O O O V In In V O O O O O O O O V In In V O O O O O O O O V In In V O O O O O O O O V In In V O O O O O O O O V In In V O O O O O O O O V In In V O O O O O O O O V In In V O O O O O O O O V In In V O O O O Er Mg Er Mg Er Mg Er Mg Er Mg Er Mg Er Mg Er Mg Er Mg Er Mg Er Mg Er Mg Er Mg Er Mg Er Mg Er Mg Er Mg Er Mg Er Mg Er Mg Er Mg Er Mg Er Mg Er Mg Er Mg Er Mg Er Mg Er Mg Er Mg Er Mg", "substrate_atoms": 168, "positions_from_the_learned_potential_A": [[-1.39, 2.77, 7.34], [-4.37, 2.78, 7.34], [-5.75, 0.24, 7.25], [-5.75, 5.44, 7.17], [-5.75, 1.93, 7.84], [-2.88, 3.68, 8.44], [-5.75, 9.44, 8.5], [-5.75, 5.78, 8.71], [-5.75, 1.92, 9.52], [-5.76, 7.51, 8.89], [-4.23, 5.1, 9.42], [-1.52, 5.1, 9.42], [-4.34, 10.14, 9.94], [-1.41, 10.14, 9.93], [-2.88, 7.79, 9.97], [-2.88, 2.27, 10.03], [-2.88, 9.35, 10.52], [-5.75, 0.58, 11.11], [-2.88, 5.9, 10.95], [-2.88, 2.47, 11.66], [-2.87, 9.43, 12.17], [-2.88, 4.08, 12.04], [-1.41, 1.71, 12.29], [-4.35, 1.71, 12.29], [-1.48, 6.75, 12.45], [-4.27, 6.75, 12.45], [-5.75, 4.41, 12.6], [-5.75, 9.78, 12.6], [-5.75, 5.99, 13.09], [-2.88, 7.93, 13.67], [-5.75, 2.56, 13.67], [-5.75, 9.87, 14.26], [-5.75, 6.09, 14.75], [-5.75, 0.72, 14.75], [-4.28, 9.09, 14.86], [-1.48, 9.09, 14.86], [-4.35, 3.44, 15.09], [-1.4, 3.44, 15.09], [-2.88, 1.08, 15.2], [-2.88, 6.44, 15.2], [-2.88, 2.67, 15.69], [-5.75, 4.61, 16.28], [-2.88, 9.97, 16.28], [-2.88, 6.54, 16.86], [-2.88, 2.77, 17.36], [-2.88, 8.13, 17.36], [-1.4, 5.77, 17.47], [-4.35, 5.77, 17.47], [-1.48, 0.12, 17.69], [-4.28, 0.12, 17.69], [-5.75, 8.49, 17.8], [-5.75, 3.12, 17.8], [-5.75, 10.08, 18.3], [-2.88, 1.28, 18.88], [-5.75, 6.65, 18.88], [-5.75, 3.22, 19.47], [-5.76, 10.16, 19.97], [-5.76, 4.8, 19.96], [-4.27, 2.47, 20.09], [-1.48, 2.46, 20.09], [-4.38, 7.52, 20.37], [-1.37, 7.49, 20.4], [-2.9, 5.17, 20.51], [-2.88, 10.56, 20.44], [-2.9, 6.77, 20.95], [-5.76, 8.71, 21.55], [-2.89, 3.32, 21.52], [-2.87, 10.64, 22.08], [-2.96, 6.93, 22.61], [-2.83, 1.49, 22.64], [-1.4, 9.84, 22.66], [-4.36, 9.89, 22.67], [-1.38, 4.14, 22.87], [-4.17, 4.2, 23.13], [-5.66, 1.92, 22.81], [-5.75, 7.55, 23.48], [-5.7, 3.46, 23.42], [-2.29, 5.72, 24.14], [-5.68, 0.19, 24.06], [-5.63, 7.22, 25.1], [-5.97, 3.3, 25.19], [-6.73, 8.59, 25.95], [-4.13, 6.18, 25.43], [-0.92, 7.17, 27.26], [-7.14, 2.77, 7.34], [-10.12, 2.78, 7.34], [-11.5, 0.24, 7.25], [-0.0, 5.44, 7.17], [-0.0, 1.93, 7.84], [-8.63, 3.68, 8.44], [-11.5, 9.44, 8.5], [-0.0, 5.78, 8.71], [-0.0, 1.92, 9.52], [-0.01, 7.51, 8.89], [-9.99, 5.1, 9.42], [-7.27, 5.1, 9.42], [-10.09, 10.14, 9.94], [-7.16, 10.14, 9.93], [-8.63, 7.79, 9.97], [-8.63, 2.27, 10.03], [-8.63, 9.35, 10.52], [-0.0, 0.58, 11.11], [-8.63, 5.9, 10.95], [-8.63, 2.47, 11.66], [-8.63, 9.43, 12.17], [-8.63, 4.08, 12.04], [-7.16, 1.71, 12.29], [-10.1, 1.71, 12.29], [-7.23, 6.75, 12.45], [-10.02, 6.75, 12.45], [-11.5, 4.41, 12.6], [-11.5, 9.78, 12.6], [0.0, 5.99, 13.09], [-8.63, 7.93, 13.67], [0.0, 2.56, 13.67], [0.0, 9.87, 14.26], [0.0, 6.09, 14.75], [0.0, 0.72, 14.75], [-10.03, 9.09, 14.86], [-7.23, 9.09, 14.86], [-10.1, 3.44, 15.09], [-7.15, 3.44, 15.09], [-8.63, 1.08, 15.2], [-8.63, 6.44, 15.2], [-8.63, 2.67, 15.69], [0.0, 4.61, 16.28], [-8.63, 9.97, 16.28], [-8.63, 6.54, 16.86], [-8.63, 2.77, 17.36], [-8.63, 8.13, 17.36], [-7.15, 5.77, 17.47], [-10.1, 5.77, 17.47], [-7.23, 0.12, 17.69], [-10.03, 0.12, 17.69], [0.0, 8.49, 17.8], [0.0, 3.12, 17.8], [0.0, 10.08, 18.3], [-8.63, 1.28, 18.88], [0.0, 6.65, 18.88], [0.0, 3.22, 19.47], [-11.5, 10.14, 19.97], [-11.5, 4.81, 19.96], [-10.01, 2.46, 20.08], [-7.22, 2.43, 20.07], [-10.14, 7.58, 20.29], [-7.11, 7.58, 20.31], [-8.63, 5.25, 20.53], [-8.64, 10.58, 20.5], [-8.63, 6.87, 20.86], [-11.48, 8.69, 21.55], [-8.59, 3.32, 21.42], [-8.63, 10.68, 22.14], [-8.64, 7.17, 22.5], [-8.59, 1.54, 22.65], [-7.17, 9.89, 22.76], [-10.09, 9.87, 22.79], [-7.06, 4.25, 22.71], [-10.02, 4.17, 22.81], [-11.43, 1.83, 22.84], [-0.06, 7.41, 23.42], [-11.42, 3.37, 23.43], [-8.52, 5.58, 23.87], [-0.12, 0.11, 24.1], [-0.09, 7.19, 25.07], [-11.38, 3.27, 25.21], [-10.49, 8.55, 25.91], [-10.49, 5.85, 26.08], [-6.62, 5.92, 26.21], [-0.98, 9.8, 37.48], [-2.9, 1.75, 37.63], [-0.98, 1.76, 34.98], [-2.9, 9.81, 34.9], [-0.98, 9.81, 32.27], [-2.9, 1.76, 32.27], [-0.88, 1.73, 29.51], [-2.9, 9.88, 29.52], [-0.85, 9.53, 26.86], [-2.84, 1.65, 26.94], [-0.98, 4.43, 37.48], [-2.9, 7.12, 37.63], [-0.98, 7.12, 34.98], [-2.9, 4.44, 34.9], [-0.98, 4.44, 32.27], [-2.9, 7.13, 32.27], [-1.08, 7.12, 29.51], [-2.93, 4.38, 29.44], [-0.71, 4.69, 26.74], [-3.02, 7.23, 26.79], [-4.82, 9.8, 37.48], [-6.73, 1.75, 37.63], [-4.82, 1.76, 34.98], [-6.73, 9.81, 34.9], [-4.81, 9.81, 32.27], [-6.73, 1.76, 32.27], [-4.91, 1.73, 29.49], [-6.85, 9.72, 29.58], [-5.01, 9.74, 26.9], [-6.75, 1.84, 26.43], [-4.82, 4.43, 37.48], [-6.73, 7.12, 37.63], [-4.82, 7.12, 34.98], [-6.73, 4.44, 34.9], [-4.81, 4.44, 32.27], [-6.73, 7.13, 32.27], [-4.74, 7.18, 29.76], [-6.75, 4.47, 29.6], [-4.94, 4.57, 26.65], [-7.0, 7.35, 27.57], [-8.65, 9.8, 37.48], [-10.57, 1.75, 37.63], [-8.65, 1.76, 34.98], [-10.57, 9.81, 34.9], [-8.65, 9.81, 32.27], [-10.57, 1.76, 32.27], [-8.63, 1.74, 29.21], [-10.43, 9.72, 29.54], [-8.64, 9.62, 26.02], [-10.64, 1.81, 26.48], [-8.65, 4.43, 37.48], [-10.57, 7.12, 37.63], [-8.65, 7.12, 34.98], [-10.57, 4.44, 34.9], [-8.65, 4.44, 32.27], [-10.57, 7.13, 32.27], [-8.65, 7.06, 29.98], [-10.5, 4.45, 29.59], [-8.59, 4.84, 26.71], [-10.28, 7.28, 27.48]], "relaxed_positions_A": [[-1.39, 2.77, 7.34], [-4.37, 2.78, 7.34], [-5.75, 0.24, 7.25], [-5.75, 5.44, 7.17], [-5.75, 1.93, 7.84], [-2.88, 3.68, 8.44], [-5.75, 9.44, 8.5], [-5.75, 5.78, 8.71], [-5.75, 1.92, 9.52], [-5.76, 7.51, 8.89], [-4.23, 5.1, 9.42], [-1.52, 5.1, 9.42], [-4.34, 10.14, 9.94], [-1.41, 10.14, 9.93], [-2.88, 7.79, 9.97], [-2.88, 2.27, 10.03], [-2.88, 9.35, 10.52], [-5.75, 0.58, 11.11], [-2.88, 5.9, 10.95], [-2.88, 2.47, 11.66], [-2.87, 9.43, 12.17], [-2.88, 4.08, 12.04], [-1.41, 1.71, 12.29], [-4.35, 1.71, 12.29], [-1.48, 6.75, 12.45], [-4.27, 6.75, 12.45], [-5.75, 4.41, 12.6], [-5.75, 9.78, 12.6], [-5.75, 5.99, 13.09], [-2.88, 7.93, 13.67], [-5.75, 2.56, 13.67], [-5.75, 9.87, 14.26], [-5.75, 6.09, 14.75], [-5.75, 0.72, 14.75], [-4.28, 9.09, 14.86], [-1.48, 9.09, 14.86], [-4.35, 3.44, 15.09], [-1.4, 3.44, 15.09], [-2.88, 1.08, 15.2], [-2.88, 6.44, 15.2], [-2.88, 2.67, 15.69], [-5.75, 4.61, 16.28], [-2.88, 9.97, 16.28], [-2.88, 6.54, 16.86], [-2.88, 2.77, 17.36], [-2.88, 8.13, 17.36], [-1.4, 5.77, 17.47], [-4.35, 5.77, 17.47], [-1.48, 0.12, 17.69], [-4.28, 0.12, 17.69], [-5.75, 8.49, 17.8], [-5.75, 3.12, 17.8], [-5.75, 10.08, 18.3], [-2.88, 1.28, 18.88], [-5.75, 6.65, 18.88], [-5.75, 3.22, 19.47], [-5.76, 10.15, 19.95], [-5.77, 4.8, 19.95], [-4.27, 2.47, 20.08], [-1.48, 2.46, 20.08], [-4.39, 7.49, 20.37], [-1.38, 7.47, 20.37], [-2.89, 5.14, 20.49], [-2.87, 10.52, 20.36], [-2.89, 6.74, 20.95], [-5.78, 8.67, 21.55], [-2.87, 3.3, 21.54], [-2.87, 10.61, 22.01], [-2.91, 6.85, 22.61], [-2.82, 1.45, 22.58], [-1.42, 9.8, 22.6], [-4.33, 9.85, 22.6], [-1.36, 4.13, 22.87], [-4.17, 4.15, 23.1], [-5.66, 1.86, 22.86], [-5.84, 7.61, 23.45], [-5.69, 3.4, 23.43], [-2.4, 5.6, 24.22], [-5.66, 0.05, 24.08], [-5.8, 7.26, 25.08], [-5.93, 3.29, 25.2], [-6.87, 8.59, 26.05], [-4.28, 6.31, 25.43], [-0.95, 7.25, 27.3], [-7.14, 2.77, 7.34], [-10.12, 2.78, 7.34], [-11.5, 0.24, 7.25], [-0.0, 5.44, 7.17], [-0.0, 1.93, 7.84], [-8.63, 3.68, 8.44], [-11.5, 9.44, 8.5], [-0.0, 5.78, 8.71], [-0.0, 1.92, 9.52], [-0.01, 7.51, 8.89], [-9.99, 5.1, 9.42], [-7.27, 5.1, 9.42], [-10.09, 10.14, 9.94], [-7.16, 10.14, 9.93], [-8.63, 7.79, 9.97], [-8.63, 2.27, 10.03], [-8.63, 9.35, 10.52], [-0.0, 0.58, 11.11], [-8.63, 5.9, 10.95], [-8.63, 2.47, 11.66], [-8.63, 9.43, 12.17], [-8.63, 4.08, 12.04], [-7.16, 1.71, 12.29], [-10.1, 1.71, 12.29], [-7.23, 6.75, 12.45], [-10.02, 6.75, 12.45], [-11.5, 4.41, 12.6], [-11.5, 9.78, 12.6], [0.0, 5.99, 13.09], [-8.63, 7.93, 13.67], [0.0, 2.56, 13.67], [0.0, 9.87, 14.26], [0.0, 6.09, 14.75], [0.0, 0.72, 14.75], [-10.03, 9.09, 14.86], [-7.23, 9.09, 14.86], [-10.1, 3.44, 15.09], [-7.15, 3.44, 15.09], [-8.63, 1.08, 15.2], [-8.63, 6.44, 15.2], [-8.63, 2.67, 15.69], [0.0, 4.61, 16.28], [-8.63, 9.97, 16.28], [-8.63, 6.54, 16.86], [-8.63, 2.77, 17.36], [-8.63, 8.13, 17.36], [-7.15, 5.77, 17.47], [-10.1, 5.77, 17.47], [-7.23, 0.12, 17.69], [-10.03, 0.12, 17.69], [0.0, 8.49, 17.8], [0.0, 3.12, 17.8], [0.0, 10.08, 18.3], [-8.63, 1.28, 18.88], [0.0, 6.65, 18.88], [0.0, 3.22, 19.47], [-11.5, 10.13, 19.95], [-11.49, 4.81, 19.95], [-10.02, 2.45, 20.06], [-7.22, 2.43, 20.05], [-10.13, 7.57, 20.25], [-7.13, 7.57, 20.25], [-8.63, 5.21, 20.45], [-8.66, 10.56, 20.45], [-8.63, 6.83, 20.81], [-11.47, 8.65, 21.55], [-8.6, 3.3, 21.44], [-8.65, 10.66, 22.1], [-8.62, 7.1, 22.45], [-8.6, 1.51, 22.62], [-7.17, 9.9, 22.69], [-10.11, 9.87, 22.74], [-7.07, 4.2, 22.71], [-9.99, 4.15, 22.85], [-11.43, 1.81, 22.91], [0.05, 7.34, 23.33], [-11.42, 3.36, 23.46], [-8.48, 5.53, 23.85], [-0.15, 0.03, 24.12], [0.08, 7.26, 25.0], [-11.44, 3.32, 25.23], [-10.48, 8.59, 25.96], [-10.51, 5.87, 26.07], [-6.72, 5.9, 26.31], [-1.02, 9.91, 37.43], [-2.94, 1.86, 37.58], [-1.02, 1.87, 34.92], [-2.94, 9.92, 34.84], [-1.02, 9.92, 32.22], [-2.94, 1.87, 32.22], [-0.91, 1.87, 29.51], [-2.93, 9.99, 29.48], [-0.84, 9.53, 26.88], [-2.88, 1.71, 26.98], [-1.02, 4.55, 37.43], [-2.94, 7.23, 37.58], [-1.02, 7.24, 34.92], [-2.94, 4.56, 34.84], [-1.02, 4.56, 32.22], [-2.94, 7.24, 32.22], [-1.17, 7.17, 29.46], [-3.0, 4.46, 29.39], [-0.75, 4.74, 26.75], [-3.03, 7.24, 26.77], [-4.85, 9.91, 37.43], [-6.77, 1.86, 37.58], [-4.86, 1.87, 34.92], [-6.77, 9.92, 34.84], [-4.85, 9.92, 32.22], [-6.77, 1.87, 32.22], [-4.99, 1.82, 29.49], [-6.86, 9.84, 29.59], [-5.1, 9.74, 26.93], [-6.71, 1.88, 26.49], [-4.85, 4.55, 37.43], [-6.77, 7.23, 37.58], [-4.86, 7.24, 34.92], [-6.77, 4.56, 34.84], [-4.85, 4.56, 32.22], [-6.77, 7.24, 32.22], [-4.73, 7.29, 29.75], [-6.78, 4.57, 29.57], [-4.98, 4.63, 26.61], [-6.98, 7.32, 27.64], [-8.69, 9.91, 37.43], [-10.61, 1.86, 37.58], [-8.69, 1.87, 34.92], [-10.6, 9.92, 34.84], [-8.69, 9.92, 32.22], [-10.6, 1.87, 32.22], [-8.67, 1.84, 29.2], [-10.54, 9.85, 29.54], [-8.68, 9.67, 26.47], [-10.75, 1.87, 26.55], [-8.69, 4.55, 37.43], [-10.61, 7.23, 37.58], [-8.69, 7.24, 34.92], [-10.6, 4.56, 34.84], [-8.69, 4.56, 32.22], [-10.6, 7.24, 32.22], [-8.72, 7.24, 29.97], [-10.53, 4.56, 29.56], [-8.64, 4.89, 26.73], [-10.36, 7.25, 27.54]], "largest_force_eV_per_A": 0.031}, "notes_on_the_results": {"warnings": ["InVO₄'s bare levels, and so the dipole, are those of its partly filled plane, and may be far from a real surface's. So may the line-up, where the crystals hardly bond.", "The joined cell has rearranged, moving an atom of O in InVO₄ by 2.2 Å, and another search could end elsewhere.", "The crystals have begun to react or mix, and the values include that. These atoms have lost at least half of their shortest bonds to their own crystal, and are bonded to the other: 1 O of InVO₄ (from V to Mg)."]}, "run_times": ["structure search with the learned potential PET-MAD and D3 (228 atoms): 631 s on 16 vCPUs (AMD EPYC).", "r²SCAN+rVV10 potentials and edges of a bulk crystal in our DFT code (12 atoms): 9 s on 16 vCPUs (AMD EPYC).", "HSE06 band edges of a bulk crystal in our DFT code (12 atoms): 11 s on 16 vCPUs (Intel Xeon).", "r²SCAN+rVV10 relaxation of a slab in our DFT code, 3 runs (60 to 228 atoms): 72 to 2,027 s each on 16 vCPUs (Intel Xeon).", "r²SCAN+rVV10 single point of a slab in our DFT code, 2 runs (168 to 228 atoms): 164 to 410 s each on 60 vCPUs (AMD EPYC, Intel Xeon).", "r²SCAN+rVV10 single point of a slab in our DFT code (60 atoms): 83 s on 16 vCPUs (Intel Xeon)."]}